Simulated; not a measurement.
{"formula": "BaSc4Si5O17", "space_group": "P2_1/m", "property": "orbital make-up of the electronic states", "method": {"name": "r²SCAN, with Löwdin's projections of the states", "program": "our DFT code", "known_error": "In our tests on 61 crystals, our DFT code and VASP agreed within 0.05 eV on a centre and 1 point on a share nine times in ten, but another choice of orbitals often changes a share by 10 to 60% of itself, and typically moves a centre by 0.1 eV, or by 0.3 for an early metal's d and 0.7 for a metal's p."}, "notes": ["Our DFT code projects the states on free atoms' orbitals, made orthogonal by Löwdin's method, and our own script averages over energy, so counts and shares are approximate.", "A shell's centre is the mean energy of the middle 80% of its filled states, over all its element's atoms, and its marks are the means around their 10% and 90% points. Its count includes its share of the bonds, so a formally empty shell has one too.", "What a shell has below the lowest energy that is counted, as in the 2s bands of N, O and F, is left out, so its count can be short.", "Energies are from the valence-band top, and states are counted down to −12 eV, or −17 for Ba 5p. A shell may have gaps between its marks, so its centre is a mean and needn't be a level. Weight in a distant band can pull a mark far out, and the centre too.", "The shares of the highest filled and the lowest empty state are means over any states that are degenerate with them. Those within 0.3 eV can differ, since a flatter band nearby can outweigh that state.", "The rest of the states lies in shells that aren't named, such as most elements' outer s, or in no orbital, as between the atoms. Most metals' empty p shells aren't projected on, so their neighbours' counts and shares take in part of that weight.", "The empty d shell of Ba is projected on for the shares, and not for the counts.", "The d shells of Ba and Sc are wide enough to take in part of the neighbours' states, so their weight in the filled states can be too high.", "These states are calculated without spin–orbit coupling, which would split Ba 5p.", "The remaining notes are on the crystal's structure and ground state.", "The gap in r²SCAN is typically 20 to 30% too narrow, by our tests."], "values": {"filled_shells": {"Ba 5p": {"electrons_per_atom": 5.9, "centre_eV": -10.04, "lower_mark_eV": -10.2, "upper_mark_eV": -8.8}, "Sc 3d": {"electrons_per_atom": 1.1, "centre_eV": -2.72, "lower_mark_eV": -4.9, "upper_mark_eV": -0.9}, "Si 3p": {"electrons_per_atom": 0.9, "centre_eV": -4.05, "lower_mark_eV": -6.2, "upper_mark_eV": -2.0}, "O 2p": {"electrons_per_atom": 5.1, "centre_eV": -2.35, "lower_mark_eV": -5.3, "upper_mark_eV": -0.5}}, "shares_within_0.3_eV_of_the_valence_band_top_percent": {"O 2p": 96, "Sc 3d": 2, "Ba 5d": 1, "Si 3p": 1, "the rest": 2}, "shares_within_0.3_eV_of_the_conduction_band_bottom_percent": {"Sc 3d": 91, "O 2p": 5, "Si 3p": 1, "the rest": 3}, "shares_of_the_highest_filled_state_percent": {"O 2p": 97, "Sc 3d": 1, "Si 3p": 1, "the rest": 1}, "shares_of_the_lowest_empty_state_percent": {"Sc 3d": 93, "O 2p": 4, "the rest": 3}}, "structure": {"cell": {"a": 5.311, "b": 19.442, "c": 6.601, "beta": 107.36}, "sites": [["Ba", "2e", 0.2332, 0.25, 0.3081], ["Sc", "4f", 0.3062, 0.0372, 0.6131], ["Sc", "4f", 0.3615, 0.6597, 0.0348], ["Si", "2e", 0.0568, 0.25, 0.7724], ["Si", "4f", 0.1976, 0.063, 0.0885], ["Si", "4f", 0.2343, 0.6319, 0.5065], ["O", "2a", 0, 0, 0], ["O", "2e", 0.3616, 0.25, 0.9154], ["O", "2e", 0.8431, 0.25, 0.9033], ["O", "4f", 0.0145, 0.1833, 0.616], ["O", "4f", 0.0251, 0.1303, 0.0968], ["O", "4f", 0.0898, 0.5596, 0.5221], ["O", "4f", 0.3743, 0.0746, 0.9253], ["O", "4f", 0.3768, 0.6687, 0.73], ["O", "4f", 0.386, 0.036, 0.3191], ["O", "4f", 0.4296, 0.6274, 0.3568]], "relaxed_in": "r²SCAN", "starting_structure": "a guess, made by putting other elements into another crystal's structure, and relaxing or resizing it with learned potentials"}, "ground_state": {"method": "r²SCAN", "program": "our DFT code", "energy_above_hull_meV_per_atom": 0, "magnetic_order": "none"}, "notes_on_the_results": {"notes": ["The highest energy at which Ba 5p holds most of the states is −9.92 eV, and the next band begins 1.95 eV above that."]}, "run_times": {"this_property": ["Our DFT code, r²SCAN single point with density of states, 2 runs (54 atoms, 60 k-points, 297-point k-mesh for the density of states): 2.5 to 3.1 min each on 16 vCPUs (AMD EPYC).", "Of these, the runs added for the analysis of the shells (methods run: r²SCAN) used 41 vCPU-minutes.", "Of these, the runs added for the analysis of the band edges (methods run: r²SCAN) used 50 vCPU-minutes.", "A calculation may also rest on runs that weren't added for it."]}}